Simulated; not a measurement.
{"series": "Adsorption of Hf(NMe2)4 on AlN(0001)", "what_changes": "how the surface is ended", "about": "These values are gathered from the members' own records, and the series may have further members that aren't given here. A pair of members is compared in the methods that have both. The methods disagree on it if two put it in opposite orders, each by more than any stated margin, and it's otherwise too close to tell if one is within that margin. Signs are counted likewise. A percentage is null where the mean size is within the margin. Agreement between methods doesn't show that they're right.", "quantities": [{"quantity": "adsorption energy, in eV", "methods_and_checks": ["Plane-wave PAW DFT, with one adsorbate in a periodic slab's cell. A learned potential proposed the poses, r²SCAN+rVV10 relaxed the best, and the other functionals took its lowest structure, which they relaxed again on metals and left as it was elsewhere, so another form may be lower in them. Each value is for the lowest structure found in which the adsorbate stays whole, counted from the clean slab and the free adsorbate, and is negative for binding. A member that reacted in every start, or in effect in its lowest structure, is missing. Reactions weren't searched for and no barrier was calculated, so a member with no remark on a lower product may be only metastable too. Members can also differ in their cell, as each one's coverage shows, and unlike surfaces in their slab's thickness and in how fully they're ended."], "members": [{"member": "AlN(0001), with three F for every four top Al atoms", "note": "1.0 per nm²; Hf bonded to the surface's F at 2.15 Å, with 2 Hf–N bonds much stretched, with 6 Al–F bonds of the slab opened; its class is unchecked against measurements; its own record has a doubt", "r²SCAN+rVV10": -5.26, "rev-vdW-DF2": -4.35, "RPBE-D3": -4.35, "HSE06-D3": -5.3, "ωB97M-V": -5.38}, {"member": "AlN(0001), with NH₂ on three in four of the top Al atoms and NH₃ on the rest", "note": "1.0 per nm²; no bond to the surface; its class is unchecked against measurements", "r²SCAN+rVV10": -0.77, "rev-vdW-DF2": -0.64, "RPBE-D3": -0.77, "HSE06-D3": -0.81, "ωB97M-V": -0.86}, {"member": "AlN(0001), with OH on three in four of the top Al atoms and H₂O on the rest", "note": "1.0 per nm²; Hf bonded to the surface's O at 2.41 Å, hydrogen-bonded; counted from a metastable form of the clean slab; the search also met a lower product of a reaction, at -2.19 eV in r²SCAN+rVV10; its class is unchecked against measurements", "r²SCAN+rVV10": -1.24, "rev-vdW-DF2": -0.95, "RPBE-D3": -0.96, "HSE06-D3": -1.17, "ωB97M-V": -1.18}], "agreement": {"margin": 0.05, "all methods": {"on_each_member's_sign": {"agree": 3, "disagree": 0}, "on_each_pair's_order": {"agree": 3, "disagree": 0}}, "rev-vdW-DF2 against r²SCAN+rVV10": {"on_each_member's_sign": {"agree": 3, "disagree": 0}, "on_each_pair's_order": {"agree": 3, "disagree": 0}, "mean_difference": 0.443, "mean_absolute_difference_as_percent_of_the_mean_size": 18.3, "mean_absolute_difference_in_changes_between_members_as_percent_of_their_mean_size": 17.4}, "RPBE-D3 against r²SCAN+rVV10": {"on_each_member's_sign": {"agree": 3, "disagree": 0}, "on_each_pair's_order": {"agree": 3, "disagree": 0}, "mean_difference": 0.397, "mean_absolute_difference_as_percent_of_the_mean_size": 16.4, "mean_absolute_difference_in_changes_between_members_as_percent_of_their_mean_size": 20.3}, "HSE06-D3 against r²SCAN+rVV10": {"on_each_member's_sign": {"agree": 3, "disagree": 0}, "on_each_pair's_order": {"agree": 3, "disagree": 0}, "mean_difference": -0.00333, "mean_absolute_difference_as_percent_of_the_mean_size": 2.1, "mean_absolute_difference_in_changes_between_members_as_percent_of_their_mean_size": 2.4}, "ωB97M-V against r²SCAN+rVV10": {"on_each_member's_sign": {"agree": 3, "disagree": 0}, "on_each_pair's_order": {"agree": 3, "disagree": 0}, "mean_difference": -0.05, "mean_absolute_difference_as_percent_of_the_mean_size": 3.7, "mean_absolute_difference_in_changes_between_members_as_percent_of_their_mean_size": 4.0}}}]}